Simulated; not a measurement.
{"formula": "La4B3C4", "space_group": "P2/m", "property": "Bader charges", "method": {"name": "r²SCAN, with Bader's analysis of the density", "program": "our DFT code", "known_error": "In our tests on over 100 crystals, our DFT code's and VASP's mean charges of an element differed by 0.01 e in the median, and by about 0.3 e at most, in perchlorates, where our DFT code's match a calculation with all the electrons."}, "notes": ["Sites are numbered by element in the order of the structure's list, and are given only where an element's atoms differ by 0.05 e or more.", "A Bader charge is not an oxidation state: in a salt it's usually smaller, and in an alloy it also counts how the atoms share the space.", "Our own script averages the atoms' charges, and gives any maximum of the density on a bond between two like atoms of a non-metal or metalloid to those atoms.", "Electrons between the atoms, as in an electride, count as an atom's unless the density has a maximum there."], "values": {"mean_charges_e": {"La": 1.68, "B": 0.82, "C": -2.3}, "charges_of_unlike_sites_e": {"B1": 1.54, "B2": 0.46}, "mean_basin_volumes_Å3": {"La": 21.2, "B": 9.0, "C": 19.1}}, "structure": {"cell": {"a": 3.951, "b": 3.895, "c": 12.339, "beta": 98.19}, "sites": [["La", "2m", 0.2853, 0, 0.3459], ["La", "2n", 0.3169, 0.5, 0.8716], ["B", "1a", 0, 0, 0], ["B", "2n", 0.1295, 0.5, 0.5558], ["C", "2m", 0.1602, 0, 0.1149], ["C", "2n", 0.2263, 0.5, 0.6734]], "relaxed_in": "r²SCAN", "starting_structure": "a guess, made by putting other elements into another crystal's structure, and relaxing or resizing it with learned potentials"}, "ground_state": {"method": "r²SCAN", "program": "our DFT code", "energy_above_hull_meV_per_atom": 17, "magnetic_order": "none"}, "notes_on_the_results": {"notes": ["The remaining notes are on the crystal's structure and ground state.", "The crystal's relaxation began in space group P-1 with 11 atoms in the primitive cell, and ended within 0.03 Å of the higher symmetry of space group P2/m."]}, "run_times": {"this_property": ["Our DFT code, r²SCAN single point with Bader charges (11 atoms, 480 k-points): 20 s on 16 vCPUs (AMD EPYC)."]}}